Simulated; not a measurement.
{"material": "Imm2 Cu₂GeTe₃(010) on F-43m CuCl(110)", "family": "metals on semiconductors and insulators", "design": {"substrate": "CuCl", "film": "Cu2GeTe3", "fit": 1}, "method": "One abrupt interface between two stoichiometric slabs in vacuum, at 0 K, with the film strained to the substrate. Indices are on the axes of each space group's standard setting. Each crystal was relaxed beforehand in r²SCAN+rVV10 in VASP. The learned potential PET-MAD ranked its faces and endings, and with D3 chose the arrangement, and but for magnetic metals and some other magnets set the film's thinning and inner displacements and each slab's far face, which DFT holds as they are. r²SCAN+rVV10 in our DFT code (PAW, 480 eV, dipole correction) relaxed up to 6 Å on each side of the interface, and the same atoms of each slab alone, for up to three pairs of endings. The values are those of the pair with the highest work of separation less the cost of its two cuts, which is the potential's less what the bare slabs gain in DFT. Band edges are those of the unstrained bulk crystals in HSE06, plus any spin–orbit shift from r²SCAN in VASP, lined up by the atoms' potentials in each slab's middle, and followed to the interface along any field there.", "check_against_measurements": {"summary": "The barriers were compared with published measurements on 249 pairs, whatever face was measured and with a pair's two barriers related by its measured gap, and were 0.45 eV off for electrons and 0.53 for holes (root mean square), with the largest misses on wide gaps. Their differences between two substrates under one metal beat predicting none, though for electrons only narrowly without the gaps of over 5 eV, but those between two metals on one substrate didn't: they were 0.44 eV off against 0.38, though 70% of those measured at 0.2 eV or more had the right sign. The works were compared with those of 62 pairs, mostly from liquid drops on ceramics or glass and then raised by 28% (the median by which the solid metals' calculated surface energies exceed their liquids' measured surface tensions), and were 0.76 J/m² too high on average, most of all on nitrides, SiC and diamond, and their differences were worse than predicting none (1.04 against 0.54 J/m²). The dipole is unchecked. Where two metals' barriers were calculated to differ by 0.65 eV or more, the measured difference was typically a third of that, so a ranking of metals is the calculation's, and may not hold in real contacts. The 25 electron barriers that were calculated at 0.6 eV or less, with 1.5 eV or more for holes, were 0.5 eV too low on average. About a fifth of the library was added after this comparison: most of its magnets, ordered alloys and semimetals, every crystal of over 24 atoms, and those with Pr, Nd or a noble gas. Eleven electron barriers with those metals, seven of them Cr's, were then 0.77 eV off, or 0.43 without Cr on BN, which was 2.2 eV too low. Three more were stopped unfinished.", "properties": {"electron barrier": {"bar": "missed, with an error in a change of substrate of 0.63 eV, against a bar of 0.40 and 1.31 for predicting no change", "least_change_taken_as_resolved": "0.65 eV"}, "hole barrier": {"bar": "missed, with an error in a change of substrate of 0.80 eV, against a bar of 0.40 and 1.71 for predicting no change", "least_change_taken_as_resolved": "0.8 eV"}}, "failed": {"a barrier's change between two metals on one substrate": "an error of 0.44 eV, against a bar of 0.40 and 0.38 for predicting no change", "work of separation": "an error in a change of 1.04 J/m², against a bar of 0.45 and 0.54 for predicting no change"}}, "known_limit": "Against measurements of liquid metals on crystals with a gap, this method's works of separation did worse than predicting no change. They are those of ideal, clean faces, and can be many times the measured ones, above all on diamond, SiC and nitrides. Our DFT code often warns that a k-mesh, which is shifted off Γ, lacks the crystal's symmetry. For 107 bulk crystals with that warning, the HSE06 gaps were within 0.1 eV of VASP's. Its effect on the slabs is untested.", "warnings": ["Nothing tests whether the two crystals would react, or whether this interface could be grown. Other faces, endings or oxygen contents can give very different values."], "caution": "Some of these results are doubtful; see the notes after them.", "substrate": {"formula": "CuCl", "space_group": "F-43m", "lattice_lengths_A": [5.329, 5.329, 5.329], "face": "(110)", "cells_in_the_ending": 1, "outer_planes_before_relaxing": "CuCl, CuCl at 1.9 Å", "hse06_gap_eV": 2.36, "r2scan_rvv10_gap_without_spin_orbit_coupling_eV": 0.94, "spin_orbit_coupling_included": true, "bare_ionisation_energy_eV": 5.91, "bare_electron_affinity_eV": 3.55}, "film": {"formula": "Cu2GeTe3", "space_group": "Imm2", "lattice_lengths_A": [4.28, 12.592, 5.886], "face": "(010)", "cells_in_the_ending": 1, "outer_planes_before_relaxing": "CuTe, GeTe at 2.2 Å", "note": "The lattice lengths are the unstrained crystal's, and the bare levels the strained film's.", "bare_work_function_eV": 4.79}, "fit": "3 cells of Cu₂GeTe₃(010) on 4 of CuCl(110), with [10-1] along [1-10], in 80.3 Å² and 132 atoms; the film is strained by +4.5% and +1.7% in the plane and −2.4% along its normal", "values": {"electron_barrier_eV": 1.48, "hole_barrier_eV": 0.89, "work_of_separation_J_per_m2": 0.23, "shortest_distance_across_A": 2.33, "interface_dipole_eV": -0.23}, "standard_errors": {"electron_barrier_eV": 0.2, "hole_barrier_eV": 0.2, "interface_dipole_eV": 0.2}, "definitions": {"electron_barrier_eV": "The substrate's conduction edge less the Fermi level.", "hole_barrier_eV": "The Fermi level less the substrate's valence edge.", "work_of_separation_J_per_m2": "The energy to part the interface into two relaxed slabs, with the film still strained.", "shortest_distance_across_A": "The shortest distance between an atom of the substrate and one of the film.", "interface_dipole_eV": "How far joining raises the film's levels against the substrate's, from where a common vacuum level puts them.", "standard_errors": "Rough allowances for tied endings, a field in a slab, charge in r²SCAN's bands or a semimetal's gap on the k-mesh. They aren't statistical, and leave out the method's own error."}, "search": ["the learned potential PET-MAD, with D3's dispersion, relaxed 32 placings, and has a work of separation of 0.30 J/m² for this one", "CuCl ends, before relaxing and in one cell of its face, in CuCl, CuCl at 1.9 Å", "Cu₂GeTe₃ ends, before relaxing and in one cell of its face, in CuTe, GeTe at 2.2 Å"], "other_endings": [], "bonding": "shortest distance across 2.33 Å (Cu–Cl, the film's atom first); contacts within 1.17 times their covalent radii and 0.7 Å of both atoms' shortest: Cu–Cl 2.5 per nm² at 2.33–2.43 Å, Cu–Cu 2.5 per nm² at 2.49–2.61 Å, Te–Cu 6.2 per nm² at 2.49–2.73 Å", "structure": {"cell_A": [[7.537, 0.0, 0.0], [0.0, 10.658, 0.0], [0.0, 0.0, 48.0]], "symbols": "Cu Cl Cu Cl Cu Cl Cu Cl Cu Cl Cu Cl Cu Cl Cu Cl Cu Cl Cu Cl Cu Cl Cu Cl Cu Cl Cu Cl Cu Cl Cu Cl Cu Cl Cu Cl Cu Cl Cu Cl Cu Cl Cu Cl Cu Cl Cu Cl Cu Cl Cu Cl Cu Cl Cu Cl Cu Cl Cu Cl Cu Cl Cu Cl Cu Cl Cu Cl Cu Cl Cu Cl Cu Cl Cu Cl Cu Cl Cu Cl Cu Cl Cu Cl Cu Cl Cu Cl Cu Cl Cu Cl Cu Cl Cu Cl Te Cu Ge Te Cu Te Te Cu Ge Te Cu Te Te Cu Ge Te Cu Te Te Cu Ge Te Cu Te Te Cu Ge Te Cu Te Te Cu Ge Te Cu Te", "substrate_atoms": 96, "positions_from_the_learned_potential_A": [[1.9, 2.87, 8.5], [0.01, 3.62, 7.43], [0.02, 9.81, 9.47], [1.89, 0.84, 9.57], [1.88, 2.54, 11.04], [7.54, 3.78, 11.61], [0.0, 0.0, 13.29], [1.88, 1.33, 13.29], [1.88, 2.66, 15.18], [0.0, 4.0, 15.18], [0.0, 0.0, 17.06], [1.88, 1.33, 17.06], [1.88, 2.66, 18.95], [0.0, 4.0, 18.95], [0.0, 0.0, 20.83], [1.88, 1.33, 20.83], [1.88, 2.66, 22.72], [0.0, 4.0, 22.72], [0.17, 10.35, 24.83], [1.9, 1.23, 24.58], [3.09, 1.63, 26.51], [0.26, 3.62, 26.49], [5.51, 10.32, 28.96], [1.99, 0.37, 28.24], [1.9, 8.2, 8.5], [0.01, 8.95, 7.43], [0.02, 4.48, 9.47], [1.89, 6.17, 9.57], [1.88, 7.87, 11.04], [7.54, 9.11, 11.61], [0.0, 5.33, 13.29], [1.88, 6.66, 13.29], [1.88, 7.99, 15.18], [0.0, 9.33, 15.18], [0.0, 5.33, 17.06], [1.88, 6.66, 17.06], [1.88, 7.99, 18.95], [0.0, 9.33, 18.95], [0.0, 5.33, 20.83], [1.88, 6.66, 20.83], [1.88, 7.99, 22.72], [0.0, 9.33, 22.72], [7.07, 4.93, 24.86], [1.52, 6.58, 24.5], [1.26, 8.33, 25.99], [6.92, 9.33, 26.69], [0.64, 5.05, 28.23], [1.66, 7.26, 28.15], [5.67, 2.87, 8.5], [3.78, 3.62, 7.43], [3.78, 9.81, 9.47], [5.66, 0.84, 9.57], [5.65, 2.54, 11.04], [3.77, 3.78, 11.61], [3.77, 0.0, 13.29], [5.65, 1.33, 13.29], [5.65, 2.66, 15.18], [3.77, 4.0, 15.18], [3.77, 0.0, 17.06], [5.65, 1.33, 17.06], [5.65, 2.66, 18.95], [3.77, 4.0, 18.95], [3.77, 0.0, 20.83], [5.65, 1.33, 20.83], [5.65, 2.66, 22.72], [3.77, 4.0, 22.72], [3.94, 0.11, 24.64], [5.84, 1.26, 24.48], [5.63, 3.09, 26.05], [3.59, 4.11, 26.22], [3.35, 9.15, 28.39], [4.97, 1.53, 27.79], [5.67, 8.2, 8.5], [3.78, 8.95, 7.43], [3.78, 4.48, 9.47], [5.66, 6.17, 9.57], [5.65, 7.87, 11.04], [3.77, 9.11, 11.61], [3.77, 5.33, 13.29], [5.65, 6.66, 13.29], [5.65, 7.99, 15.18], [3.77, 9.33, 15.18], [3.77, 5.33, 17.06], [5.65, 6.66, 17.06], [5.65, 7.99, 18.95], [3.77, 9.33, 18.95], [3.77, 5.33, 20.83], [5.65, 6.66, 20.83], [5.65, 7.99, 22.72], [3.77, 9.33, 22.72], [3.57, 5.7, 24.4], [5.61, 6.62, 24.57], [5.2, 7.68, 27.02], [3.56, 8.96, 26.03], [3.23, 5.63, 27.88], [5.87, 5.86, 28.17], [3.34, 1.03, 40.57], [5.45, 2.19, 39.83], [2.2, 1.83, 38.41], [7.14, 1.0, 38.41], [5.81, 1.94, 36.39], [3.42, 0.97, 36.26], [7.16, 0.98, 34.46], [2.01, 1.97, 34.35], [5.89, 1.89, 32.38], [3.3, 1.08, 32.29], [2.22, 1.68, 30.11], [2.26, 4.24, 30.01], [5.85, 4.58, 40.57], [0.43, 5.75, 39.83], [4.71, 5.39, 38.41], [2.12, 4.56, 38.41], [0.78, 5.5, 36.39], [5.93, 4.52, 36.26], [2.15, 4.53, 34.38], [4.56, 5.49, 34.29], [0.96, 5.3, 32.17], [5.83, 4.6, 32.19], [4.51, 5.46, 30.14], [4.65, 8.16, 30.26], [0.82, 8.13, 40.57], [2.94, 9.3, 39.83], [7.22, 8.94, 38.41], [4.63, 8.11, 38.41], [3.29, 9.05, 36.39], [0.9, 8.08, 36.26], [4.67, 8.08, 34.42], [7.07, 9.04, 34.28], [3.4, 9.06, 32.39], [0.88, 8.06, 32.27], [6.86, 9.3, 30.77], [7.22, 1.09, 30.35]], "relaxed_positions_A": [[1.9, 2.87, 8.5], [0.01, 3.62, 7.43], [0.02, 9.81, 9.47], [1.89, 0.84, 9.57], [1.88, 2.54, 11.04], [7.54, 3.78, 11.61], [0.0, 0.0, 13.29], [1.88, 1.33, 13.29], [1.88, 2.66, 15.18], [0.0, 4.0, 15.18], [0.0, 0.0, 17.06], [1.88, 1.33, 17.06], [1.88, 2.66, 18.95], [0.0, 4.0, 18.95], [0.0, 0.0, 20.83], [1.88, 1.33, 20.83], [1.88, 2.66, 22.72], [0.0, 4.0, 22.72], [0.15, 10.35, 24.84], [1.9, 1.22, 24.57], [3.08, 1.63, 26.53], [0.29, 3.63, 26.48], [5.54, 10.32, 28.93], [1.98, 0.39, 28.22], [1.9, 8.2, 8.5], [0.01, 8.95, 7.43], [0.02, 4.48, 9.47], [1.89, 6.17, 9.57], [1.88, 7.87, 11.04], [7.54, 9.11, 11.61], [0.0, 5.33, 13.29], [1.88, 6.66, 13.29], [1.88, 7.99, 15.18], [0.0, 9.33, 15.18], [0.0, 5.33, 17.06], [1.88, 6.66, 17.06], [1.88, 7.99, 18.95], [0.0, 9.33, 18.95], [0.0, 5.33, 20.83], [1.88, 6.66, 20.83], [1.88, 7.99, 22.72], [0.0, 9.33, 22.72], [7.09, 4.95, 24.86], [1.52, 6.58, 24.51], [1.25, 8.33, 26.01], [6.9, 9.34, 26.7], [0.67, 5.05, 28.23], [1.67, 7.27, 28.13], [5.67, 2.87, 8.5], [3.78, 3.62, 7.43], [3.78, 9.81, 9.47], [5.66, 0.84, 9.57], [5.65, 2.54, 11.04], [3.77, 3.78, 11.61], [3.77, 0.0, 13.29], [5.65, 1.33, 13.29], [5.65, 2.66, 15.18], [3.77, 4.0, 15.18], [3.77, 0.0, 17.06], [5.65, 1.33, 17.06], [5.65, 2.66, 18.95], [3.77, 4.0, 18.95], [3.77, 0.0, 20.83], [5.65, 1.33, 20.83], [5.65, 2.66, 22.72], [3.77, 4.0, 22.72], [3.94, 0.12, 24.63], [5.85, 1.27, 24.49], [5.67, 3.1, 26.08], [3.61, 4.09, 26.22], [3.37, 9.17, 28.37], [4.96, 1.55, 27.82], [5.67, 8.2, 8.5], [3.78, 8.95, 7.43], [3.78, 4.48, 9.47], [5.66, 6.17, 9.57], [5.65, 7.87, 11.04], [3.77, 9.11, 11.61], [3.77, 5.33, 13.29], [5.65, 6.66, 13.29], [5.65, 7.99, 15.18], [3.77, 9.33, 15.18], [3.77, 5.33, 17.06], [5.65, 6.66, 17.06], [5.65, 7.99, 18.95], [3.77, 9.33, 18.95], [3.77, 5.33, 20.83], [5.65, 6.66, 20.83], [5.65, 7.99, 22.72], [3.77, 9.33, 22.72], [3.56, 5.67, 24.41], [5.6, 6.61, 24.57], [5.18, 7.67, 27.04], [3.56, 8.96, 26.02], [3.25, 5.62, 27.88], [5.87, 5.84, 28.17], [3.35, 1.03, 40.56], [5.47, 2.2, 39.83], [2.21, 1.84, 38.4], [7.15, 1.0, 38.4], [5.82, 1.94, 36.39], [3.43, 0.97, 36.26], [7.18, 0.97, 34.46], [2.02, 1.97, 34.36], [5.88, 1.87, 32.39], [3.26, 1.06, 32.3], [2.2, 1.7, 30.14], [2.26, 4.27, 30.04], [5.86, 4.58, 40.56], [0.44, 5.75, 39.83], [4.73, 5.39, 38.4], [2.13, 4.56, 38.4], [0.8, 5.5, 36.39], [5.94, 4.52, 36.26], [2.17, 4.53, 34.4], [4.58, 5.48, 34.28], [0.97, 5.29, 32.19], [5.84, 4.61, 32.19], [4.52, 5.49, 30.16], [4.64, 8.18, 30.27], [0.84, 8.13, 40.56], [2.96, 9.3, 39.83], [7.24, 8.94, 38.4], [4.64, 8.11, 38.4], [3.31, 9.05, 36.39], [0.92, 8.08, 36.26], [4.68, 8.07, 34.44], [7.08, 9.03, 34.29], [3.39, 9.04, 32.41], [0.86, 8.04, 32.26], [6.84, 9.3, 30.8], [7.23, 1.07, 30.37]], "largest_force_eV_per_A": 0.03}, "notes_on_the_results": {"warnings": ["The Fermi level has reached r²SCAN's own valence band, whose carriers hold it back, so the barriers are less sure. The edges are read just behind the relaxed atoms.", "The joined cell has rearranged, moving an atom of Cu in CuCl by 2.1 Å, and another search could end elsewhere."]}, "run_times": ["structure search with the learned potential PET-MAD and D3 (132 atoms): 336 s on 16 vCPUs (AMD EPYC).", "r²SCAN+rVV10 potentials and edges of a bulk crystal in our DFT code (2 atoms): 4 s on 16 vCPUs (AMD EPYC).", "HSE06 band edges of a bulk crystal in our DFT code (2 atoms): 5 s on 16 vCPUs (AMD EPYC).", "r²SCAN+rVV10 relaxation of a slab in our DFT code, 3 runs (36 to 132 atoms): 38 to 153 s each on 16 vCPUs (AMD EPYC).", "r²SCAN+rVV10 single point of a slab in our DFT code, 3 runs (36 to 132 atoms): 48 to 403 s each on 16 vCPUs (Intel Xeon)."]}